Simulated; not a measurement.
{"property": "segregation of a dopant, solute or vacancy to a planar fault", "host": "Nb", "host_structure": "bcc", "fault": "coherent twin boundary on (1 1 2)", "guest": "Pd on a site of Nb", "series": ["Guests on sites of Nb at the coherent twin boundary on (1 1 2) in bcc Nb"], "definition": "A segregation energy is that of the cell with the guest at a site, less that with it at the reference, 8.8 Å from the fault's middle. A negative one means that the fault binds the guest. The crystal is mirrored across the boundary. As the clean fault relaxed, its two sides moved 0.5 Å sideways from the ideal structure's.", "method": "r²SCAN, with plane waves and PAW, in a fixed periodic cell of 156 sites, in which the faults lie 18 Å apart and the guest 9.3 Å from its images. The learned potential PET-MAD, which knows no charge, relaxed 15 starts, with the guest or its neighbours pushed off each site. r²SCAN relaxed every atom, from each ideal site, keeping each start's symmetry, with each grain's centre held sideways. The plane waves faded out smoothly about a cutoff of 390 eV, with Gaussian smearing of 0.2 eV, and energies are taken to zero width. It was relaxed on 4×4×1 k-points, and its energy is on 7×6×2 (generalised). The DFT code's search for lower electronic states ran on each final structure, on the coarser mesh, and included magnetic ones. PBEsol and RPBE repeated the main sites as single points on r²SCAN's structures, at 360 and 360 eV. The structures were scaled by 0.991 for PBEsol and 1.008 for RPBE, which brings the pure host to that functional's own volume. There is no spin–orbit coupling, and no vibration or temperature. Neighbours are listed out to 3.49 Å, or to 1.22 times the nearest one's distance if that is more.", "known_errors": "These segregation energies haven't been checked against measurements. Wider or longer cells, or denser k-meshes, moved the energies of ten substitutional solutes in nonmagnetic elemental metals by 0.005 eV (5%) on average, and at most by 0.02. Larger cells weren't tried in compounds. A search with three times the starts and no symmetry changed one of 13 cases drawn at random, none of them an interstitial, by over 0.01 eV. That was Ni in TiN, by 0.06, which can leave its site in several directions. A metal's expansion is an estimate, corrected by the finer mesh's stress and a guessed stiffness, and can differ by 0.05 Å from its relaxed structure's.", "segregation_energy_on_the_site_nearest_the_fault's_middle_eV": {"r2SCAN": 0.001, "PBEsol": 0.001, "RPBE": -0.008}, "agreement": "Every method is within 0.01 of zero.", "sites": [{"height_ang": -0.68, "segregation_energy_eV": {"r2SCAN": 0.001, "PBEsol": 0.001, "RPBE": -0.008}, "r2SCAN": {"without_the_guest": {"neighbours_ang": "1 Nb at 2.805, 2 Nb at 2.842, 2 Nb at 2.861, 1 Nb at 2.908, 4 Nb at 3.060, 1 Nb at 3.242, 2 Nb at 3.380", "bader_charge_e": 0.01}, "neighbours_ang": "2 Nb at 2.818, 1 Nb at 2.825, 1 Nb at 2.842, 2 Nb at 2.877, 2 Nb at 3.033, 2 Nb at 3.062, 1 Nb at 3.197, 2 Nb at 3.374", "move_off_the_site_ang": 0.05, "bader_charge_e": -1.35, "segregation_on_the_coarser_mesh_eV": 0.014}}, {"height_ang": -2.06, "segregation_energy_eV": {"r2SCAN": 0.159, "PBEsol": 0.164, "RPBE": 0.127}, "r2SCAN": {"without_the_guest": {"neighbours_ang": "1 Nb at 2.805, 1 Nb at 2.829, 4 Nb at 2.844, 2 Nb at 2.861, 1 Nb at 3.287, 2 Nb at 3.299, 2 Nb at 3.380", "bader_charge_e": -0.03}, "neighbours_ang": "1 Nb at 2.815, 2 Nb at 2.834, 1 Nb at 2.840, 1 Nb at 2.859, 3 Nb at 2.872, 1 Nb at 3.202, 2 Nb at 3.267, 2 Nb at 3.380", "move_off_the_site_ang": 0.09, "bader_charge_e": -1.36, "segregation_on_the_coarser_mesh_eV": 0.156}}, {"height_ang": -3.38, "segregation_energy_eV": {"r2SCAN": 0.122}, "r2SCAN": {"without_the_guest": {"neighbours_ang": "2 Nb at 2.846, 1 Nb at 2.851, 2 Nb at 2.861, 2 Nb at 2.866, 1 Nb at 2.908, 1 Nb at 3.242, 2 Nb at 3.289, 2 Nb at 3.299, 1 Nb at 3.320", "bader_charge_e": 0.02}, "neighbours_ang": "2 Nb at 2.861, 2 Nb at 2.866, 2 Nb at 2.871, 1 Nb at 2.878, 1 Nb at 2.905, 1 Nb at 3.222, 2 Nb at 3.264, 2 Nb at 3.280, 1 Nb at 3.304", "move_off_the_site_ang": 0.02, "bader_charge_e": -1.36, "segregation_on_the_coarser_mesh_eV": 0.119}}, {"height_ang": -7.44, "segregation_energy_eV": {"r2SCAN": -0.02}, "r2SCAN": {"without_the_guest": {"neighbours_ang": "5 Nb at 2.859, 3 Nb at 2.866, 1 Nb at 3.295, 4 Nb at 3.304, 1 Nb at 3.319", "bader_charge_e": 0.0}, "neighbours_ang": "1 Nb at 2.857, 6 Nb at 2.869, 1 Nb at 2.878, 1 Nb at 3.280, 2 Nb at 3.289, 3 Nb at 3.296", "move_off_the_site_ang": 0.0, "bader_charge_e": -1.38, "segregation_on_the_coarser_mesh_eV": -0.014}}, {"height_ang": -8.78, "role": "the reference", "stands_at_eV": 0.0, "r2SCAN": {"without_the_guest": {"neighbours_ang": "8 Nb at 2.861, 6 Nb at 3.305", "bader_charge_e": 0.0}, "neighbours_ang": "2 Nb at 2.861, 4 Nb at 2.866, 2 Nb at 2.874, 2 Nb at 3.287, 4 Nb at 3.293", "move_off_the_site_ang": 0.0, "bader_charge_e": -1.38}}], "relaxation_volume_at_the_reference_from_the_cell's_pressure_r2SCAN_ang3": -4.2, "clean_fault_r2SCAN": {"energy_mJ_per_m2": 239, "expansion_along_the_normal_ang": 0.03, "volume_for_each_site_ang3": 18.06}, "perfect_crystal_r2SCAN": {"space_group": "Im-3m (229)", "unstrained_cell_to_which_the_indices_refer": {"a_ang": 3.304, "b_ang": 3.304, "c_ang": 3.304, "alpha": 90.0, "beta": 90.0, "gamma": 90.0}, "bulk_modulus_at_fixed_shape_and_sites_GPa": 174}, "structures_r2SCAN": {"about": "The atoms are those nearest the guest, in Å from it, with z along the fault's normal.", "cell_ang": [[0.0, -9.344, 0.0], [8.583, 4.672, 0.0], [0.0, 0.0, 35.13]], "at_a_height_of_-0.68_ang": ["Pd 0.000 0.000 0.000", "Nb 0.839 -2.335 -1.336", "Nb 0.839 2.335 -1.336", "Nb -0.596 0.000 2.761", "Nb -1.078 0.000 -2.630", "Nb -2.875 0.000 0.040", "Nb 2.877 0.000 0.078", "Nb 1.416 -2.291 1.393", "Nb 1.416 2.291 1.393", "Nb -1.444 2.306 1.406", "Nb -1.444 -2.306 1.406", "Nb 1.809 0.000 -2.636", "Nb -2.021 2.352 -1.328", "Nb -2.021 -2.352 -1.328", "Nb 2.288 0.000 2.828", "Nb -3.455 0.000 2.778", "Nb 3.695 -2.326 -1.307", "Nb 3.695 2.326 -1.307", "Nb -0.102 -2.330 -3.975", "Nb -0.102 2.330 -3.975", "Nb 0.012 4.672 0.066", "Nb 0.341 -2.321 4.090", "Nb 0.341 2.321 4.090", "Nb -3.932 0.000 -2.640", "Nb 4.290 2.338 1.413"], "at_the_reference": ["Pd 0.000 0.000 0.000", "Nb 0.952 0.000 2.698", "Nb -0.952 0.000 -2.698", "Nb 0.955 -2.343 -1.347", "Nb -0.955 2.343 1.347", "Nb 0.955 2.343 -1.347", "Nb -0.955 -2.343 1.347", "Nb 2.874 0.000 -0.002", "Nb -2.874 0.000 0.002", "Nb 1.900 0.000 -2.682", "Nb -1.900 0.000 2.682", "Nb 1.906 -2.330 1.335", "Nb -1.906 2.330 -1.335", "Nb 1.906 2.330 1.335", "Nb -1.906 -2.330 -1.335", "Nb 0.005 -2.334 4.033", "Nb -0.005 -2.334 -4.033", "Nb 0.005 2.334 4.033", "Nb -0.005 2.334 -4.033", "Nb 3.810 0.000 2.685", "Nb -3.810 0.000 -2.685", "Nb -3.815 2.338 1.333", "Nb 3.815 -2.338 -1.333", "Nb -3.815 -2.338 1.333", "Nb 3.815 2.338 -1.333", "Nb 0.000 4.672 0.000"]}, "run_times": ["r²SCAN relaxation of the perfect crystal, in the DFT code (1 atoms): 10 s on 8 vCPUs (AMD EPYC).", "a search of a boundary's structures on the learned potential PET-MAD (26 atoms): 52 s on 16 vCPUs (AMD EPYC).", "r²SCAN relaxation of a fault, with single points of it and of the perfect crystal, in the DFT code (26 atoms): 2,596 s on 16 vCPUs (Intel Xeon).", "a search of a guest's sites and forms on the learned potential PET-MAD (156 atoms): 33 s on 16 vCPUs (AMD EPYC).", "r²SCAN runs of the wide cell without a guest, in the DFT code, 2 runs (156 atoms): 328 to 1,792 s each on 16 vCPUs (AMD EPYC, AMD EPYC 9755).", "r²SCAN relaxation and single point of a guest at one site, in the DFT code, 5 runs (156 atoms): 1,587 to 1,906 s each on 32 vCPUs (AMD EPYC 9755, Intel Xeon).", "PBEsol search for the perfect crystal's volume, in the DFT code (1 atoms): 4 s on 8 vCPUs (AMD EPYC).", "PBEsol single points on r²SCAN's structures, in the DFT code, 3 runs (156 atoms): 1,209 to 1,640 s each on 16 vCPUs (AMD EPYC 9755, Intel Xeon, Intel Xeon 6975P-C).", "RPBE search for the perfect crystal's volume, in the DFT code (1 atoms): 4 s on 8 vCPUs (AMD EPYC).", "RPBE single points on r²SCAN's structures, in the DFT code, 3 runs (156 atoms): 919 to 1,635 s each on 16 vCPUs (AMD EPYC, Intel Xeon)."]}